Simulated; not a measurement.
{"material": "Fm-3m TiC(100) on R3m InSe(0001)", "family": "metals on semiconductors and insulators", "design": {"substrate": "InSe R3m", "film": "TiC", "fit": 1}, "method": "One abrupt interface between two stoichiometric slabs in vacuum, at 0 K, with the film strained to the substrate. Indices are on the axes of each space group's standard setting. Each crystal was relaxed beforehand in r²SCAN+rVV10 in VASP. The learned potential PET-MAD ranked its faces and endings, and with D3 chose the arrangement, and but for magnetic metals and some other magnets set the film's thinning and inner displacements and each slab's far face, which DFT holds as they are. r²SCAN+rVV10 in our DFT code (PAW, 480 eV, dipole correction) relaxed up to 6 Å on each side of the interface, and the same atoms of each slab alone, for up to three pairs of endings. The values are those of the pair with the highest work of separation less the cost of its two cuts, which is the potential's less what the bare slabs gain in DFT. Band edges are those of the unstrained bulk crystals in HSE06, plus any spin–orbit shift from r²SCAN in VASP, lined up by the atoms' potentials in each slab's middle, and followed to the interface along any field there.", "check_against_measurements": {"summary": "The barriers were compared with published measurements on 249 pairs, whatever face was measured and with a pair's two barriers related by its measured gap, and were 0.45 eV off for electrons and 0.53 for holes (root mean square), with the largest misses on wide gaps. Their differences between two substrates under one metal beat predicting none, though for electrons only narrowly without the gaps of over 5 eV, but those between two metals on one substrate didn't: they were 0.44 eV off against 0.38, though 70% of those measured at 0.2 eV or more had the right sign. The works were compared with those of 62 pairs, mostly from liquid drops on ceramics or glass and then raised by 28% (the median by which the solid metals' calculated surface energies exceed their liquids' measured surface tensions), and were 0.76 J/m² too high on average, most of all on nitrides, SiC and diamond, and their differences were worse than predicting none (1.04 against 0.54 J/m²). The dipole is unchecked. Where two metals' barriers were calculated to differ by 0.65 eV or more, the measured difference was typically a third of that, so a ranking of metals is the calculation's, and may not hold in real contacts. The 25 electron barriers that were calculated at 0.6 eV or less, with 1.5 eV or more for holes, were 0.5 eV too low on average. About a fifth of the library was added after this comparison: most of its magnets, ordered alloys and semimetals, every crystal of over 24 atoms, and those with Pr, Nd or a noble gas. Eleven electron barriers with those metals, seven of them Cr's, were then 0.77 eV off, or 0.43 without Cr on BN, which was 2.2 eV too low. Three more were stopped unfinished.", "properties": {"electron barrier": {"bar": "missed, with an error in a change of substrate of 0.63 eV, against a bar of 0.40 and 1.31 for predicting no change", "least_change_taken_as_resolved": "0.65 eV"}, "hole barrier": {"bar": "missed, with an error in a change of substrate of 0.80 eV, against a bar of 0.40 and 1.71 for predicting no change", "least_change_taken_as_resolved": "0.8 eV"}}, "failed": {"a barrier's change between two metals on one substrate": "an error of 0.44 eV, against a bar of 0.40 and 0.38 for predicting no change", "work of separation": "an error in a change of 1.04 J/m², against a bar of 0.45 and 0.54 for predicting no change"}}, "warnings": ["Nothing tests how far the two crystals would react in time, or whether this interface could be grown. Other faces, endings or oxygen contents can give very different values."], "caution": "Some of these results are doubtful; see the notes after them.", "substrate": {"formula": "InSe", "space_group": "R3m", "lattice_lengths_A": [4.022, 4.022, 25.297], "face": "(0001)", "cells_in_the_ending": 1, "outer_planes_before_relaxing": "Se, In at 1.3 Å", "on_the_relaxed_bare_face": "each element's outermost atom lies at a depth of 0.0 Å for Se and 1.3 Å for In", "hse06_gap_eV": 1.12, "r2scan_rvv10_gap_without_spin_orbit_coupling_eV": 0.8, "spin_orbit_coupling_included": true, "bare_ionisation_energy_eV": 5.68, "bare_electron_affinity_eV": 4.55}, "film": {"formula": "TiC", "space_group": "Fm-3m", "lattice_lengths_A": [4.326, 4.326, 4.326], "face": "(100)", "cells_in_the_ending": 1, "outer_planes_before_relaxing": "TiC, TiC at 2.2 Å", "on_the_relaxed_bare_face": "each element's outermost atom lies at a depth of 0.0 Å for C and 0.1 Å for Ti", "note": "The lattice lengths are the unstrained crystal's, and the bare levels the strained film's.", "bare_work_function_eV": 4.57}, "fit": "12 cells of TiC(100) on 8 of InSe(0001), with [01-3] along [10-10], in 112.1 Å² and 240 atoms; the film is strained by +4.7% and −4.6% in the plane and +0.1% along its normal", "values": {"electron_barrier_eV": 0.02, "hole_barrier_eV": 1.11, "work_of_separation_J_per_m2": 0.37, "shortest_distance_across_A": 3.15, "interface_dipole_eV": 0.0}, "standard_errors": {"electron_barrier_eV": 0.2, "hole_barrier_eV": 0.2, "interface_dipole_eV": 0.2}, "definitions": {"electron_barrier_eV": "The substrate's conduction edge less the Fermi level.", "hole_barrier_eV": "The Fermi level less the substrate's valence edge.", "work_of_separation_J_per_m2": "The energy to part the interface into two relaxed slabs, with the film still strained.", "shortest_distance_across_A": "The shortest distance between an atom of the substrate and one of the film.", "interface_dipole_eV": "How far joining raises the film's levels against the substrate's, from where a common vacuum level puts them.", "standard_errors": "Rough allowances for tied endings, a field in a slab, charge in r²SCAN's bands or a semimetal's gap on the k-mesh. They aren't statistical, and leave out the method's own error."}, "search": ["the learned potential PET-MAD, with D3's dispersion, relaxed 32 placings, and has a work of separation of 0.41 J/m² for this one", "InSe ends, before relaxing and in one cell of its face, in Se, In at 1.3 Å", "TiC ends, before relaxing and in one cell of its face, in TiC, TiC at 2.2 Å"], "other_endings": [], "bonding": "shortest distance across 3.15 Å (Ti–Se, the film's atom first); contacts within 1.17 times their covalent radii and 0.7 Å of both atoms' shortest: Ti–Se 3.6 per nm² at 3.15–3.26 Å", "structure": {"cell_A": [[0.0, 6.966, 0.0], [-16.088, 0.0, 0.0], [0.0, 0.0, 50.4]], "symbols": "Se In In Se Se In In Se Se In In Se Se In In Se Se In In Se Se In In Se Se In In Se Se In In Se Se In In Se Se In In Se Se In In Se Se In In Se Se In In Se Se In In Se Se In In Se Se In In Se Se In In Se Se In In Se Se In In Se Se In In Se Se In In Se Se In In Se Se In In Se Se In In Se Ti C Ti C Ti C Ti C Ti C Ti C Ti C Ti C Ti C Ti C Ti C Ti C Ti C Ti C Ti C Ti C Ti C Ti C Ti C Ti C Ti C Ti C Ti C Ti C Ti C Ti C Ti C Ti C Ti C Ti C Ti C Ti C Ti C Ti C Ti C Ti C Ti C Ti C Ti C Ti C Ti C Ti C Ti C Ti C Ti C Ti C Ti C Ti C Ti C Ti C Ti C Ti C Ti C Ti C Ti C Ti C Ti C Ti C Ti C Ti C Ti C Ti C Ti C Ti C Ti C Ti C Ti C Ti C Ti C Ti C Ti C Ti C", "substrate_atoms": 96, "positions_from_the_learned_potential_A": [[-10.05, 3.49, 7.17], [-12.06, 2.33, 8.44], [-12.07, 2.32, 11.24], [-8.04, 0.0, 12.51], [-12.07, 2.32, 15.61], [-10.06, 1.16, 16.88], [-10.06, 1.16, 19.67], [-12.07, 2.32, 20.94], [-10.06, 1.16, 24.04], [-12.06, 0.0, 25.31], [-14.05, 3.48, 28.09], [-10.01, 1.1, 29.43], [-12.06, 0.01, 7.17], [-14.07, 5.81, 8.44], [-14.08, 5.81, 11.24], [-10.06, 3.48, 12.51], [-14.08, 5.81, 15.61], [-12.07, 4.64, 16.88], [-12.07, 4.64, 19.67], [-14.08, 5.81, 20.94], [-12.07, 4.64, 24.04], [-14.07, 3.49, 25.3], [-0.03, 0.01, 28.12], [-11.99, 4.63, 29.4], [-6.03, 3.49, 7.17], [-8.04, 2.33, 8.44], [-8.04, 2.32, 11.24], [-4.02, 0.0, 12.51], [-8.04, 2.32, 15.61], [-6.03, 1.16, 16.88], [-6.03, 1.16, 19.67], [-8.04, 2.32, 20.94], [-6.03, 1.16, 24.04], [-8.05, 6.96, 25.31], [-10.02, 3.43, 28.1], [-6.03, 1.19, 29.36], [-8.04, 0.01, 7.17], [-10.05, 5.81, 8.44], [-10.06, 5.81, 11.24], [-6.03, 3.48, 12.51], [-10.06, 5.81, 15.61], [-8.04, 4.64, 16.88], [-8.04, 4.64, 19.67], [-10.06, 5.81, 20.94], [-8.04, 4.64, 24.04], [-10.06, 3.48, 25.31], [-12.01, 6.93, 28.1], [-8.04, 4.57, 29.42], [-2.01, 3.49, 7.17], [-4.02, 2.33, 8.44], [-4.02, 2.32, 11.24], [-0.0, 0.0, 12.51], [-4.02, 2.32, 15.61], [-2.01, 1.16, 16.88], [-2.01, 1.16, 19.67], [-4.02, 2.32, 20.94], [-2.01, 1.16, 24.04], [-4.02, 0.0, 25.3], [-6.03, 3.5, 28.09], [-2.08, 1.19, 29.42], [-4.02, 0.01, 7.17], [-6.03, 5.81, 8.44], [-6.03, 5.81, 11.24], [-2.01, 3.48, 12.51], [-6.03, 5.81, 15.61], [-4.02, 4.64, 16.88], [-4.02, 4.64, 19.67], [-6.03, 5.81, 20.94], [-4.02, 4.64, 24.04], [-6.03, 3.49, 25.3], [-8.03, 6.92, 28.12], [-4.06, 4.73, 29.4], [-14.07, 3.49, 7.17], [-16.08, 2.33, 8.44], [-0.0, 2.32, 11.24], [-12.07, 0.0, 12.51], [-0.0, 2.32, 15.61], [-14.08, 1.16, 16.88], [-14.08, 1.16, 19.67], [0.0, 2.32, 20.94], [-14.08, 1.16, 24.04], [-0.01, 0.0, 25.31], [-2.06, 3.5, 28.1], [-14.04, 1.15, 29.34], [-16.08, 0.01, 7.17], [-2.01, 5.81, 8.44], [-2.01, 5.81, 11.24], [-14.08, 3.48, 12.51], [-2.01, 5.81, 15.61], [-16.09, 4.64, 16.88], [0.0, 4.64, 19.67], [-2.01, 5.81, 20.94], [-0.0, 4.64, 24.04], [-2.02, 3.48, 25.31], [-4.04, 0.04, 28.07], [-0.03, 4.61, 29.35], [-0.9, 2.24, 43.13], [-0.23, 0.21, 43.23], [-0.22, 0.21, 41.04], [-0.9, 2.24, 41.06], [-0.9, 2.24, 38.9], [-0.22, 0.2, 38.91], [-0.23, 0.21, 36.76], [-0.9, 2.24, 36.75], [-0.9, 2.24, 34.61], [-0.23, 0.21, 34.61], [-0.22, 0.21, 32.56], [-0.87, 2.25, 32.45], [-3.58, 3.4, 43.13], [-2.91, 1.37, 43.23], [-2.91, 1.37, 41.04], [-3.58, 3.4, 41.06], [-3.58, 3.4, 38.9], [-2.9, 1.37, 38.91], [-2.91, 1.36, 36.74], [-3.58, 3.39, 36.74], [-3.58, 3.39, 34.59], [-2.91, 1.36, 34.57], [-2.89, 1.36, 32.47], [-3.56, 3.37, 32.43], [-2.24, 6.3, 43.13], [-1.57, 4.27, 43.23], [-1.57, 4.27, 41.04], [-2.24, 6.3, 41.06], [-2.24, 6.3, 38.9], [-1.56, 4.27, 38.91], [-1.57, 4.27, 36.75], [-2.24, 6.3, 36.74], [-2.25, 6.3, 34.6], [-1.57, 4.27, 34.59], [-1.55, 4.27, 32.52], [-2.22, 6.28, 32.43], [-6.26, 4.56, 43.13], [-5.59, 2.53, 43.23], [-5.59, 2.53, 41.04], [-6.26, 4.56, 41.06], [-6.26, 4.56, 38.9], [-5.59, 2.53, 38.91], [-5.59, 2.53, 36.74], [-6.26, 4.56, 36.73], [-6.26, 4.56, 34.58], [-5.59, 2.52, 34.56], [-5.59, 2.51, 32.49], [-6.25, 4.56, 32.41], [-4.92, 0.5, 43.13], [-4.25, 5.43, 43.23], [-4.25, 5.43, 41.04], [-4.92, 0.5, 41.06], [-4.92, 0.5, 38.9], [-4.25, 5.43, 38.91], [-4.25, 5.43, 36.74], [-4.92, 0.49, 36.73], [-4.91, 0.49, 34.58], [-4.25, 5.42, 34.56], [-4.24, 5.41, 32.46], [-4.9, 0.48, 32.42], [-10.28, 2.82, 43.13], [-9.61, 0.79, 43.23], [-9.61, 0.79, 41.04], [-10.28, 2.82, 41.06], [-10.28, 2.82, 38.9], [-9.61, 0.79, 38.91], [-9.61, 0.79, 36.74], [-10.28, 2.82, 36.74], [-10.28, 2.83, 34.58], [-9.61, 0.79, 34.56], [-9.62, 0.8, 32.45], [-10.29, 2.85, 32.41], [-8.94, 5.72, 43.13], [-8.27, 3.69, 43.23], [-8.27, 3.69, 41.04], [-8.94, 5.72, 41.06], [-8.94, 5.72, 38.9], [-8.27, 3.69, 38.91], [-8.27, 3.69, 36.74], [-8.94, 5.72, 36.73], [-8.94, 5.73, 34.58], [-8.27, 3.7, 34.55], [-8.27, 3.71, 32.46], [-8.96, 5.74, 32.41], [-7.6, 1.66, 43.13], [-6.93, 6.59, 43.23], [-6.93, 6.59, 41.04], [-7.6, 1.66, 41.06], [-7.6, 1.66, 38.9], [-6.93, 6.59, 38.91], [-6.93, 6.59, 36.74], [-7.6, 1.66, 36.73], [-7.61, 1.66, 34.58], [-6.93, 6.59, 34.56], [-6.93, 6.6, 32.5], [-7.61, 1.67, 32.4], [-12.96, 3.98, 43.13], [-12.29, 1.95, 43.23], [-12.29, 1.95, 41.04], [-12.96, 3.98, 41.06], [-12.96, 3.98, 38.9], [-12.29, 1.95, 38.91], [-12.28, 1.95, 36.75], [-12.96, 3.98, 36.75], [-12.96, 3.98, 34.61], [-12.29, 1.95, 34.59], [-12.31, 1.95, 32.53], [-12.99, 3.97, 32.46], [-11.62, 6.88, 43.13], [-10.95, 4.85, 43.23], [-10.95, 4.85, 41.04], [-11.62, 6.88, 41.06], [-11.62, 6.88, 38.9], [-10.95, 4.85, 38.91], [-10.94, 4.85, 36.74], [-11.61, 6.88, 36.74], [-11.61, 6.89, 34.6], [-10.95, 4.86, 34.57], [-10.97, 4.85, 32.48], [-11.65, 6.89, 32.43], [-15.64, 5.14, 43.13], [-14.97, 3.11, 43.23], [-14.97, 3.11, 41.04], [-15.64, 5.14, 41.06], [-15.64, 5.14, 38.9], [-14.97, 3.11, 38.91], [-14.97, 3.11, 36.76], [-15.64, 5.14, 36.76], [-15.64, 5.14, 34.63], [-14.98, 3.11, 34.61], [-14.97, 3.11, 32.55], [-15.63, 5.16, 32.49], [-14.3, 1.08, 43.13], [-13.63, 6.01, 43.23], [-13.63, 6.01, 41.04], [-14.3, 1.08, 41.06], [-14.3, 1.08, 38.9], [-13.63, 6.01, 38.91], [-13.63, 6.01, 36.76], [-14.3, 1.08, 36.76], [-14.3, 1.08, 34.63], [-13.63, 6.01, 34.61], [-13.65, 6.02, 32.55], [-14.32, 1.08, 32.5]], "relaxed_positions_A": [[-10.05, 3.49, 7.17], [-12.06, 2.33, 8.44], [-12.07, 2.32, 11.24], [-8.04, 0.0, 12.51], [-12.07, 2.32, 15.61], [-10.06, 1.16, 16.88], [-10.06, 1.16, 19.67], [-12.07, 2.32, 20.94], [-10.06, 1.16, 24.04], [-12.06, 0.0, 25.3], [-14.07, 3.49, 28.07], [-10.04, 1.14, 29.4], [-12.06, 0.01, 7.17], [-14.07, 5.81, 8.44], [-14.08, 5.81, 11.24], [-10.06, 3.48, 12.51], [-14.08, 5.81, 15.61], [-12.07, 4.64, 16.88], [-12.07, 4.64, 19.67], [-14.08, 5.81, 20.94], [-12.07, 4.64, 24.04], [-14.07, 3.49, 25.3], [-0.04, 0.0, 28.1], [-12.04, 4.64, 29.36], [-6.03, 3.49, 7.17], [-8.04, 2.33, 8.44], [-8.04, 2.32, 11.24], [-4.02, 0.0, 12.51], [-8.04, 2.32, 15.61], [-6.03, 1.16, 16.88], [-6.03, 1.16, 19.67], [-8.04, 2.32, 20.94], [-6.03, 1.16, 24.04], [-8.04, 6.96, 25.31], [-10.04, 3.46, 28.1], [-6.03, 1.17, 29.35], [-8.04, 0.01, 7.17], [-10.05, 5.81, 8.44], [-10.06, 5.81, 11.24], [-6.03, 3.48, 12.51], [-10.06, 5.81, 15.61], [-8.04, 4.64, 16.88], [-8.04, 4.64, 19.67], [-10.06, 5.81, 20.94], [-8.04, 4.64, 24.04], [-10.05, 3.48, 25.31], [-12.03, 6.95, 28.07], [-8.05, 4.6, 29.38], [-2.01, 3.49, 7.17], [-4.02, 2.33, 8.44], [-4.02, 2.32, 11.24], [0.0, 0.0, 12.51], [-4.02, 2.32, 15.61], [-2.01, 1.16, 16.88], [-2.01, 1.16, 19.67], [-4.02, 2.32, 20.94], [-2.01, 1.16, 24.04], [-4.02, 0.0, 25.3], [-6.04, 3.49, 28.08], [-2.06, 1.18, 29.38], [-4.02, 0.01, 7.17], [-6.03, 5.81, 8.44], [-6.03, 5.81, 11.24], [-2.01, 3.48, 12.51], [-6.03, 5.81, 15.61], [-4.02, 4.64, 16.88], [-4.02, 4.64, 19.67], [-6.03, 5.81, 20.94], [-4.02, 4.64, 24.04], [-6.03, 3.49, 25.3], [-8.05, 6.95, 28.11], [-4.05, 4.69, 29.37], [-14.07, 3.49, 7.17], [-16.08, 2.33, 8.44], [0.0, 2.32, 11.24], [-12.07, 0.0, 12.51], [0.0, 2.32, 15.61], [-14.08, 1.16, 16.88], [-14.08, 1.16, 19.67], [0.0, 2.32, 20.94], [-14.08, 1.16, 24.04], [-0.01, 0.0, 25.31], [-2.05, 3.49, 28.09], [-14.06, 1.15, 29.3], [-16.08, 0.01, 7.17], [-2.01, 5.81, 8.44], [-2.01, 5.81, 11.24], [-14.08, 3.48, 12.51], [-2.01, 5.81, 15.61], [-16.09, 4.64, 16.88], [0.0, 4.64, 19.67], [-2.01, 5.81, 20.94], [0.0, 4.64, 24.04], [-2.02, 3.48, 25.31], [-4.04, 0.02, 28.07], [-0.02, 4.62, 29.34], [-0.9, 2.24, 43.17], [-0.23, 0.21, 43.27], [-0.23, 0.21, 41.08], [-0.9, 2.24, 41.1], [-0.9, 2.24, 38.94], [-0.23, 0.21, 38.95], [-0.23, 0.21, 36.8], [-0.9, 2.24, 36.78], [-0.9, 2.24, 34.66], [-0.23, 0.21, 34.63], [-0.22, 0.21, 32.57], [-0.88, 2.24, 32.46], [-3.58, 3.4, 43.17], [-2.91, 1.37, 43.27], [-2.91, 1.37, 41.08], [-3.58, 3.4, 41.1], [-3.58, 3.4, 38.94], [-2.91, 1.37, 38.95], [-2.91, 1.37, 36.79], [-3.58, 3.4, 36.77], [-3.58, 3.39, 34.64], [-2.91, 1.36, 34.61], [-2.89, 1.36, 32.52], [-3.56, 3.38, 32.44], [-2.24, 6.3, 43.17], [-1.57, 4.27, 43.27], [-1.57, 4.27, 41.08], [-2.24, 6.3, 41.1], [-2.24, 6.3, 38.94], [-1.57, 4.27, 38.95], [-1.57, 4.27, 36.79], [-2.24, 6.3, 36.78], [-2.24, 6.3, 34.64], [-1.57, 4.27, 34.62], [-1.55, 4.27, 32.55], [-2.22, 6.29, 32.44], [-6.26, 4.56, 43.17], [-5.59, 2.53, 43.27], [-5.59, 2.53, 41.08], [-6.26, 4.56, 41.1], [-6.26, 4.56, 38.94], [-5.59, 2.53, 38.95], [-5.59, 2.53, 36.78], [-6.26, 4.56, 36.77], [-6.26, 4.56, 34.63], [-5.59, 2.53, 34.6], [-5.59, 2.51, 32.53], [-6.25, 4.56, 32.43], [-4.92, 0.5, 43.17], [-4.25, 5.43, 43.27], [-4.25, 5.43, 41.08], [-4.92, 0.5, 41.1], [-4.92, 0.5, 38.94], [-4.25, 5.43, 38.95], [-4.25, 5.43, 36.78], [-4.92, 0.5, 36.77], [-4.92, 0.49, 34.64], [-4.25, 5.43, 34.6], [-4.24, 5.41, 32.51], [-4.9, 0.48, 32.44], [-10.28, 2.82, 43.17], [-9.61, 0.79, 43.27], [-9.61, 0.79, 41.08], [-10.28, 2.82, 41.1], [-10.28, 2.82, 38.94], [-9.61, 0.79, 38.95], [-9.61, 0.79, 36.78], [-10.28, 2.82, 36.77], [-10.28, 2.82, 34.63], [-9.61, 0.79, 34.6], [-9.62, 0.8, 32.5], [-10.29, 2.84, 32.43], [-8.94, 5.72, 43.17], [-8.27, 3.69, 43.27], [-8.27, 3.69, 41.08], [-8.94, 5.72, 41.1], [-8.94, 5.72, 38.94], [-8.27, 3.69, 38.95], [-8.27, 3.69, 36.78], [-8.94, 5.72, 36.77], [-8.94, 5.73, 34.63], [-8.27, 3.69, 34.6], [-8.27, 3.71, 32.51], [-8.95, 5.74, 32.43], [-7.6, 1.66, 43.17], [-6.93, 6.59, 43.27], [-6.93, 6.59, 41.08], [-7.6, 1.66, 41.1], [-7.6, 1.66, 38.94], [-6.93, 6.59, 38.95], [-6.93, 6.59, 36.78], [-7.6, 1.66, 36.77], [-7.6, 1.66, 34.63], [-6.93, 6.59, 34.6], [-6.93, 6.6, 32.54], [-7.61, 1.66, 32.43], [-12.96, 3.98, 43.17], [-12.29, 1.95, 43.27], [-12.29, 1.95, 41.08], [-12.96, 3.98, 41.1], [-12.96, 3.98, 38.94], [-12.29, 1.95, 38.95], [-12.29, 1.95, 36.79], [-12.96, 3.98, 36.78], [-12.96, 3.98, 34.66], [-12.29, 1.95, 34.62], [-12.31, 1.95, 32.56], [-12.98, 3.97, 32.47], [-11.62, 6.88, 43.17], [-10.95, 4.85, 43.27], [-10.95, 4.85, 41.08], [-11.62, 6.88, 41.1], [-11.62, 6.88, 38.94], [-10.95, 4.85, 38.95], [-10.95, 4.85, 36.79], [-11.62, 6.88, 36.78], [-11.62, 6.89, 34.64], [-10.95, 4.85, 34.61], [-10.97, 4.85, 32.53], [-11.64, 6.89, 32.44], [-15.65, 5.14, 43.17], [-14.97, 3.11, 43.27], [-14.97, 3.11, 41.08], [-15.65, 5.14, 41.1], [-15.64, 5.14, 38.94], [-14.97, 3.11, 38.95], [-14.97, 3.11, 36.8], [-15.65, 5.14, 36.78], [-15.64, 5.14, 34.67], [-14.97, 3.11, 34.64], [-14.97, 3.11, 32.57], [-15.63, 5.15, 32.48], [-14.31, 1.08, 43.17], [-13.63, 6.01, 43.27], [-13.63, 6.01, 41.08], [-14.31, 1.08, 41.1], [-14.3, 1.08, 38.94], [-13.63, 6.01, 38.95], [-13.63, 6.01, 36.8], [-14.3, 1.08, 36.78], [-14.3, 1.08, 34.67], [-13.63, 6.01, 34.63], [-13.64, 6.01, 32.57], [-14.31, 1.08, 32.49]], "largest_force_eV_per_A": 0.012}, "notes_on_the_results": {"known_limit": "Against measurements of liquid metals on crystals with a gap, this method's works of separation did worse than predicting no change. They are those of ideal, clean faces, and can be many times the measured ones, above all on diamond, SiC and nitrides. Our DFT code often warns that a k-mesh, which is shifted off Γ, lacks the crystal's symmetry. For 107 bulk crystals with that warning, the HSE06 gaps were within 0.1 eV of VASP's. Its effect on the slabs is untested. ", "warnings": ["The Fermi level has reached r²SCAN's own conduction band, whose carriers hold it back, so the barriers are less sure. The edges are read just behind the relaxed atoms."]}, "run_times": ["structure search with the learned potential PET-MAD and D3 (240 atoms): 307 s on 16 vCPUs (AMD EPYC).", "r²SCAN+rVV10 potentials and edges of a bulk crystal in our DFT code (4 atoms): 8 s on 16 vCPUs (Intel Xeon).", "HSE06 band edges of a bulk crystal in our DFT code (4 atoms): 13 s on 16 vCPUs (AMD EPYC).", "r²SCAN+rVV10 relaxation of a slab in our DFT code, 3 runs (96 to 240 atoms): 63 to 1,252 s each on 16 vCPUs (AMD EPYC, Intel Xeon).", "r²SCAN+rVV10 single point of a slab in our DFT code (240 atoms): 371 s on 60 vCPUs (Intel Xeon).", "r²SCAN+rVV10 single point of a slab in our DFT code, 2 runs (96 to 144 atoms): 136 to 206 s each on 16 vCPUs (AMD EPYC)."]}